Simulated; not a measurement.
{"series": "Ordered monolayers: R = pentafluorophenyl; bare Au(111); 2.75 molecules per nm²", "what_changes": "the head", "about": "These values are gathered from the members' own records, and the series may have further members that aren't given here. A pair of members is compared in the methods that have both. The methods disagree on it if two put it in opposite orders, each by more than any stated margin, and it's otherwise too close to tell if one is within that margin. Signs are counted likewise. A percentage is null where the mean size is within the margin. Agreement between methods doesn't show that they're right.", "quantities": [{"quantity": "the energy of the equation, per molecule, in eV", "methods_and_checks": ["Plane-wave PAW DFT in VASP 6.6.1, at 0 K with no vibrations. rev-vdW-DF2 relaxed the structures, and r²SCAN+rVV10, optB88-vdW and BEEF-vdW are single points on those. These calculations missed our marks against measured monolayers, as their changes of work function are off by 69 to 87%, mostly too negative, and their energies are unchecked. A second, harder search of 55 random layers found a packing over 0.1 eV lower for 3 of them, by up to 0.3 eV (16%). It moved their changes of work function, which depend strongly on the packing, by about 0.14 eV (12%) on average, and by up to 1.6 eV."], "members": [{"member": "R–COOH → RCOO* + ½ H₂", "rev-vdW-DF2": 0.01, "r²SCAN+rVV10": -0.16, "optB88-vdW": -0.23, "BEEF-vdW": 0.28}, {"member": "R–PO(OH)₂ → RPO₃H* + ½ H₂", "rev-vdW-DF2": -0.63, "r²SCAN+rVV10": -0.83, "optB88-vdW": -0.84, "BEEF-vdW": -0.23}, {"member": "R–SH → RS* + ½ H₂", "rev-vdW-DF2": -0.78, "r²SCAN+rVV10": -0.96, "optB88-vdW": -0.89, "BEEF-vdW": -0.31}], "agreement": {"margin": 0.1, "all methods": {"on_each_member's_sign": {"agree": 2, "disagree": 1}, "on_each_pair's_order": {"agree": 2, "disagree": 0, "too_close_to_tell": 1}}, "r²SCAN+rVV10 against rev-vdW-DF2": {"on_each_member's_sign": {"agree": 2, "disagree": 0, "too_close_to_tell": 1}, "on_each_pair's_order": {"agree": 3, "disagree": 0}, "mean_difference": -0.183, "mean_absolute_difference_as_percent_of_the_mean_size": 38.7, "mean_absolute_difference_in_changes_between_members_as_percent_of_their_mean_size": 3.8}, "optB88-vdW against rev-vdW-DF2": {"on_each_member's_sign": {"agree": 2, "disagree": 0, "too_close_to_tell": 1}, "on_each_pair's_order": {"agree": 2, "disagree": 0, "too_close_to_tell": 1}, "mean_difference": -0.187, "mean_absolute_difference_as_percent_of_the_mean_size": 39.4, "mean_absolute_difference_in_changes_between_members_as_percent_of_their_mean_size": 16.5}, "BEEF-vdW against rev-vdW-DF2": {"on_each_member's_sign": {"agree": 2, "disagree": 0, "too_close_to_tell": 1}, "on_each_pair's_order": {"agree": 2, "disagree": 0, "too_close_to_tell": 1}, "mean_difference": 0.38, "mean_absolute_difference_as_percent_of_the_mean_size": 80.3, "mean_absolute_difference_in_changes_between_members_as_percent_of_their_mean_size": 25.3}}}, {"quantity": "the change of work function, in eV", "methods_and_checks": ["Plane-wave PAW DFT in VASP 6.6.1, at 0 K with no vibrations. rev-vdW-DF2 relaxed the structures, and r²SCAN+rVV10, optB88-vdW and BEEF-vdW are single points on those. These calculations missed our marks against measured monolayers, as their changes of work function are off by 69 to 87%, mostly too negative, and their energies are unchecked. A second, harder search of 55 random layers found a packing over 0.1 eV lower for 3 of them, by up to 0.3 eV (16%). It moved their changes of work function, which depend strongly on the packing, by about 0.14 eV (12%) on average, and by up to 1.6 eV."], "members": [{"member": "R–COOH → RCOO* + ½ H₂", "rev-vdW-DF2": 0.55, "r²SCAN+rVV10": 0.65, "optB88-vdW": 0.61, "BEEF-vdW": 0.76}, {"member": "R–PO(OH)₂ → RPO₃H* + ½ H₂", "rev-vdW-DF2": 0.56, "r²SCAN+rVV10": 0.65, "optB88-vdW": 0.63, "BEEF-vdW": 0.8}, {"member": "R–SH → RS* + ½ H₂", "rev-vdW-DF2": 0.08, "r²SCAN+rVV10": 0.15, "optB88-vdW": 0.1, "BEEF-vdW": 0.3}], "agreement": {"margin": 0.3, "all methods": {"on_each_member's_sign": {"agree": 2, "disagree": 0, "too_close_to_tell": 1}, "on_each_pair's_order": {"agree": 2, "disagree": 0, "too_close_to_tell": 1}}, "r²SCAN+rVV10 against rev-vdW-DF2": {"on_each_member's_sign": {"agree": 2, "disagree": 0, "too_close_to_tell": 1}, "on_each_pair's_order": {"agree": 2, "disagree": 0, "too_close_to_tell": 1}, "mean_difference": 0.0867, "mean_absolute_difference_as_percent_of_the_mean_size": 21.8, "mean_absolute_difference_in_changes_between_members_as_percent_of_their_mean_size": 6.2}, "optB88-vdW against rev-vdW-DF2": {"on_each_member's_sign": {"agree": 2, "disagree": 0, "too_close_to_tell": 1}, "on_each_pair's_order": {"agree": 2, "disagree": 0, "too_close_to_tell": 1}, "mean_difference": 0.05, "mean_absolute_difference_as_percent_of_the_mean_size": 12.6, "mean_absolute_difference_in_changes_between_members_as_percent_of_their_mean_size": 10.4}, "BEEF-vdW against rev-vdW-DF2": {"on_each_member's_sign": {"agree": 2, "disagree": 0, "too_close_to_tell": 1}, "on_each_pair's_order": {"agree": 2, "disagree": 0, "too_close_to_tell": 1}, "mean_difference": 0.223, "mean_absolute_difference_as_percent_of_the_mean_size": 56.3, "mean_absolute_difference_in_changes_between_members_as_percent_of_their_mean_size": 6.3}}}]}